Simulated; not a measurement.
{"material": "Fm-3m NdN(100) on I4/mmm Ba₂SnO₄(001)", "family": "junctions of semiconductors and insulators", "design": {"substrate": "Ba2SnO4", "film": "NdN", "fit": 1}, "method": "One abrupt interface between two stoichiometric slabs in vacuum, at 0 K, with the film strained to the substrate. Indices are on the axes of each space group's standard setting. Each crystal was relaxed beforehand in r²SCAN+rVV10 in VASP. The learned potential PET-MAD ranked its faces and endings, and with D3 chose the arrangement, and but for magnetic metals and some other magnets set the film's thinning and inner displacements and each slab's far face, which DFT holds as they are. r²SCAN+rVV10 in our DFT code (PAW, 480 eV, dipole correction) relaxed up to 6 Å on each side of the interface, and the same atoms of each slab alone, for up to three pairs of endings. The values are those of the pair with the highest work of separation less the cost of its two cuts, which is the potential's less what the bare slabs gain in DFT. Band edges are those of the unstrained bulk crystals in HSE06, plus any spin–orbit shift from r²SCAN in VASP, lined up by the atoms' potentials in each slab's middle, and followed to the interface along any field there.", "check_against_measurements": {"summary": "The valence offsets were compared with published measurements on 103 pairs, whatever face was measured, and the conduction offsets on 40, many of them derived from measured gaps. They were 0.91 and 0.93 eV off (root mean square). Half of the valence offsets were within 0.38 eV, but 19 missed by over 1 eV, and the worst by 3.9 eV. Sorted afterwards, those with a face that is said to be made neutral by a partly filled plane, or with a warning of a field, did no better than predicting no change, and those with a gap of over 6 eV were about 1.2 eV off. The work and the dipole are unchecked. About a fifth of the library was added after this comparison: most of its magnets, ordered alloys and semimetals, every crystal of over 24 atoms, and those with Pr, Nd or a noble gas.", "properties": {"valence offset": {"bar": "missed, with a mean error in a change of 0.92 eV, against a bar of 0.35 and 1.76 for predicting no change", "least_change_taken_as_resolved": "0.95 eV"}, "conduction offset": {"bar": "missed, with a mean error in a change of 0.70 eV, against a bar of 0.35 and 1.42 for predicting no change", "least_change_taken_as_resolved": "0.95 eV"}}}, "known_limit": "Our DFT code often warns that a k-mesh, which is shifted off Γ, lacks the crystal's symmetry. For 107 bulk crystals with that warning, the HSE06 gaps were within 0.1 eV of VASP's. Its effect on the slabs is untested.", "warnings": ["The 4f electrons of Nd are held in the core, as for a trivalent atom, by pslibrary's PAW files with an added f projector that was set by agreement with VASP.", "In real NdN, 4f levels can lie inside this gap, which may then be narrower, and neither code has them.", "Nothing tests how far the two crystals would react in time, or whether this interface could be grown. Other faces, endings or oxygen contents can give very different values."], "substrate": {"formula": "Ba2SnO4", "space_group": "I4/mmm", "lattice_lengths_A": [4.144, 4.144, 13.277], "face": "(001)", "cells_in_the_ending": 1, "outer_planes_before_relaxing": "BaO, SnO₂ at 2.1 Å", "on_the_relaxed_bare_face": "each element's outermost atom lies at a depth of 0.0 Å for O, 0.1 Å for Ba and 2.0 Å for Sn", "hse06_gap_eV": 4.42, "r2scan_rvv10_gap_without_spin_orbit_coupling_eV": 3.47, "spin_orbit_coupling_included": true, "bare_ionisation_energy_eV": 4.86, "bare_electron_affinity_eV": 0.44}, "film": {"formula": "NdN", "space_group": "Fm-3m", "lattice_lengths_A": [5.144, 5.144, 5.144], "face": "(100)", "cells_in_the_ending": 1, "outer_planes_before_relaxing": "NdN, NdN at 2.6 Å", "on_the_relaxed_bare_face": "each element's outermost atom lies at a depth of 0.0 Å for Nd and 0.1 Å for N", "note": "The lattice lengths are the unstrained crystal's, and the bare levels the strained film's.", "hse06_gap_eV": 0.5, "r2scan_rvv10_gap_without_spin_orbit_coupling_eV": 0.09, "spin_orbit_coupling_included": true, "bare_ionisation_energy_eV": 3.89, "bare_electron_affinity_eV": 3.39}, "fit": "5 cells of NdN(100) on 4 of Ba₂SnO₄(001), with [031] along [010], in 68.7 Å² and 174 atoms; the film is strained by +1.9% and +1.9% in the plane and −0.8% along its normal", "values": {"valence_offset_eV": 2.43, "conduction_offset_eV": -1.5, "work_of_separation_J_per_m2": 0.56, "shortest_distance_across_A": 2.68, "interface_dipole_eV": 1.46, "alignment": "straddling (type I), with the lower conduction edge in NdN and the higher valence edge in NdN"}, "standard_errors": {}, "definitions": {"valence_offset_eV": "The film's valence edge less the substrate's.", "conduction_offset_eV": "The film's conduction edge less the substrate's.", "work_of_separation_J_per_m2": "The energy to part the interface into two relaxed slabs, with the film still strained.", "shortest_distance_across_A": "The shortest distance between an atom of the substrate and one of the film.", "interface_dipole_eV": "How far joining raises the film's levels against the substrate's, from where a common vacuum level puts them."}, "search": ["the learned potential PET-MAD, with D3's dispersion, relaxed 32 placings, and has a work of separation of 0.71 J/m² for this one", "Ba₂SnO₄ ends, before relaxing and in one cell of its face, in BaO, SnO₂ at 2.1 Å", "NdN ends, before relaxing and in one cell of its face, in NdN, NdN at 2.6 Å", "the potential has no spin, and was given La in place of Nd"], "other_endings": [], "bonding": "shortest distance across 2.68 Å (Nd–O, the film's atom first); contacts within 1.17 times their covalent radii and 0.7 Å of both atoms' shortest: Nd–O 5.8 per nm² at 2.68–2.98 Å, N–Ba 1.5 per nm² at 2.90 Å, Nd–Ba 4.4 per nm² at 3.24–3.54 Å", "structure": {"cell_A": [[8.288, 0.0, 0.0], [0.0, 8.288, 0.0], [0.0, 0.0, 53.76]], "symbols": "O Ba Sn O O Ba O O Ba Sn O O Ba O O Ba Sn O O Ba O O Ba Sn O O Ba O O Ba Sn O O Ba O O Ba Sn O O Ba O O Ba Sn O O Ba O O Ba Sn O O Ba O O Ba Sn O O Ba O O Ba Sn O O Ba O O Ba Sn O O Ba O O Ba Sn O O Ba O Nd N Nd N Nd N Nd N Nd N Nd N Nd N Nd N Nd N Nd N Nd N Nd N Nd N Nd N Nd N Nd N Nd N Nd N Nd N Nd N Nd N Nd N Nd N Nd N Nd N Nd N Nd N Nd N Nd N Nd N Nd N Nd N Nd N Nd N Nd N Nd N Nd N Nd N Nd N Nd N Nd N Nd N Nd N Nd N Nd N", "substrate_atoms": 84, "positions_from_the_learned_potential_A": [[8.28, 0.0, 6.52], [2.07, 2.07, 6.62], [8.28, 0.0, 8.56], [2.07, 0.0, 8.56], [8.29, 2.07, 8.56], [2.07, 2.07, 10.5], [8.29, 0.0, 10.63], [2.07, 2.07, 13.12], [0.0, 0.0, 13.25], [2.07, 2.07, 15.2], [0.0, 2.07, 15.2], [2.07, 0.0, 15.2], [4.14, 4.14, 17.14], [2.07, 2.07, 17.27], [0.01, 0.06, 19.8], [2.08, 2.07, 19.86], [8.26, 0.03, 21.86], [2.04, 0.01, 21.95], [0.01, 2.1, 21.92], [2.0, 2.07, 23.72], [4.35, 4.14, 23.93], [8.28, 4.15, 6.52], [2.07, 6.22, 6.62], [8.28, 4.14, 8.56], [2.07, 4.14, 8.56], [8.29, 6.22, 8.56], [2.07, 6.22, 10.5], [8.29, 4.15, 10.63], [2.07, 6.22, 13.12], [0.0, 4.14, 13.25], [2.07, 6.22, 15.2], [0.0, 6.22, 15.2], [2.07, 4.14, 15.2], [4.14, 8.29, 17.14], [2.07, 6.22, 17.27], [0.06, 4.15, 19.8], [2.07, 6.21, 19.85], [0.02, 4.17, 21.86], [2.11, 4.12, 21.91], [0.03, 6.25, 21.81], [2.13, 6.18, 23.69], [4.14, 8.09, 23.96], [4.14, 0.0, 6.52], [6.22, 2.07, 6.62], [4.14, 0.0, 8.56], [6.21, 0.0, 8.56], [4.14, 2.07, 8.56], [6.21, 2.07, 10.5], [4.14, 0.0, 10.63], [6.22, 2.07, 13.12], [4.14, 0.0, 13.25], [6.22, 2.07, 15.2], [4.14, 2.07, 15.2], [6.22, 0.0, 15.2], [8.29, 4.14, 17.14], [6.22, 2.07, 17.27], [4.08, 0.01, 19.8], [6.22, 2.07, 19.85], [4.12, 8.25, 21.85], [6.19, 0.02, 21.8], [4.12, 2.03, 21.94], [6.13, 2.04, 23.71], [0.07, 4.35, 23.94], [4.14, 4.15, 6.52], [6.22, 6.22, 6.62], [4.14, 4.14, 8.56], [6.21, 4.14, 8.56], [4.14, 6.22, 8.56], [6.21, 6.22, 10.5], [4.14, 4.15, 10.63], [6.22, 6.22, 13.12], [4.14, 4.14, 13.25], [6.22, 6.22, 15.2], [4.14, 6.22, 15.2], [6.22, 4.14, 15.2], [8.29, 8.29, 17.14], [6.22, 6.22, 17.27], [4.15, 4.08, 19.79], [6.22, 6.21, 19.85], [4.18, 4.12, 21.85], [6.25, 4.12, 21.79], [4.12, 6.19, 21.78], [6.27, 6.21, 23.7], [8.09, 0.08, 23.97], [3.93, 7.16, 47.24], [3.1, 4.67, 47.14], [3.1, 4.67, 44.69], [3.92, 7.16, 44.79], [3.92, 7.16, 42.06], [3.09, 4.67, 42.06], [3.09, 4.67, 39.51], [3.92, 7.16, 39.51], [3.92, 7.16, 36.96], [3.09, 4.67, 36.96], [3.09, 4.67, 34.41], [3.92, 7.16, 34.41], [3.92, 7.16, 31.86], [3.09, 4.67, 31.86], [3.09, 4.77, 29.25], [3.96, 7.22, 29.21], [3.97, 7.42, 26.47], [2.97, 4.71, 26.81], [5.58, 3.84, 47.24], [4.76, 1.35, 47.14], [4.76, 1.36, 44.69], [5.58, 3.84, 44.79], [5.58, 3.84, 42.06], [4.75, 1.36, 42.06], [4.75, 1.36, 39.51], [5.58, 3.84, 39.51], [5.58, 3.84, 36.96], [4.75, 1.36, 36.96], [4.75, 1.36, 34.41], [5.58, 3.84, 34.41], [5.58, 3.84, 31.86], [4.75, 1.36, 31.86], [4.84, 1.34, 29.23], [5.51, 3.88, 29.15], [5.3, 3.92, 26.55], [4.85, 1.45, 26.77], [0.61, 5.5, 47.24], [8.07, 3.01, 47.14], [8.07, 3.01, 44.69], [0.61, 5.5, 44.79], [0.61, 5.5, 42.06], [8.07, 3.01, 42.06], [8.07, 3.01, 39.51], [0.61, 5.5, 39.51], [0.61, 5.5, 36.96], [8.07, 3.01, 36.96], [8.07, 3.01, 34.41], [0.61, 5.5, 34.41], [0.61, 5.5, 31.86], [8.07, 3.01, 31.86], [7.98, 2.99, 29.25], [0.56, 5.45, 29.16], [0.51, 5.21, 26.57], [8.2, 2.85, 26.83], [2.27, 2.18, 47.24], [1.44, 7.98, 47.14], [1.44, 7.99, 44.69], [2.27, 2.19, 44.79], [2.27, 2.19, 42.06], [1.44, 7.99, 42.06], [1.44, 7.99, 39.51], [2.27, 2.19, 39.51], [2.27, 2.19, 36.96], [1.44, 7.99, 36.96], [1.44, 7.99, 34.41], [2.27, 2.19, 34.41], [2.27, 2.19, 31.86], [1.44, 7.99, 31.86], [1.44, 7.91, 29.24], [2.26, 2.19, 29.33], [2.31, 2.21, 27.01], [1.59, 8.08, 26.8], [7.24, 0.53, 47.24], [6.41, 6.32, 47.14], [6.41, 6.33, 44.69], [7.24, 0.53, 44.79], [7.24, 0.53, 42.06], [6.41, 6.33, 42.06], [6.41, 6.33, 39.51], [7.24, 0.53, 39.51], [7.24, 0.53, 36.96], [6.41, 6.33, 36.96], [6.41, 6.33, 34.41], [7.24, 0.53, 34.41], [7.24, 0.53, 31.86], [6.41, 6.33, 31.86], [6.39, 6.33, 29.16], [7.29, 0.49, 29.2], [7.51, 0.46, 26.51], [6.4, 6.28, 26.65]], "relaxed_positions_A": [[8.28, 0.0, 6.52], [2.07, 2.07, 6.62], [8.28, 0.0, 8.56], [2.07, 0.0, 8.56], [8.29, 2.07, 8.56], [2.07, 2.07, 10.5], [8.29, 0.0, 10.63], [2.07, 2.07, 13.12], [0.0, 0.0, 13.25], [2.07, 2.07, 15.2], [0.0, 2.07, 15.2], [2.07, 0.0, 15.2], [4.14, 4.14, 17.14], [2.07, 2.07, 17.27], [0.01, 0.05, 19.78], [2.08, 2.07, 19.89], [8.25, 0.02, 21.86], [2.04, 0.01, 21.94], [0.01, 2.1, 21.87], [1.98, 2.07, 23.74], [4.33, 4.15, 23.87], [8.28, 4.15, 6.52], [2.07, 6.22, 6.62], [8.28, 4.14, 8.56], [2.07, 4.14, 8.56], [8.29, 6.22, 8.56], [2.07, 6.22, 10.5], [8.29, 4.15, 10.63], [2.07, 6.22, 13.12], [0.0, 4.14, 13.25], [2.07, 6.22, 15.2], [0.0, 6.22, 15.2], [2.07, 4.14, 15.2], [4.14, 8.29, 17.14], [2.07, 6.22, 17.27], [0.06, 4.16, 19.77], [2.06, 6.22, 19.88], [0.02, 4.17, 21.83], [2.1, 4.12, 21.87], [0.02, 6.26, 21.79], [2.14, 6.15, 23.74], [4.15, 8.07, 23.93], [4.14, 0.0, 6.52], [6.22, 2.07, 6.62], [4.14, 0.0, 8.56], [6.21, 0.0, 8.56], [4.14, 2.07, 8.56], [6.21, 2.07, 10.5], [4.14, 0.0, 10.63], [6.22, 2.07, 13.12], [4.14, 0.0, 13.25], [6.22, 2.07, 15.2], [4.14, 2.07, 15.2], [6.22, 0.0, 15.2], [8.29, 4.14, 17.14], [6.22, 2.07, 17.27], [4.08, 0.01, 19.78], [6.22, 2.06, 19.88], [4.12, 8.25, 21.86], [6.18, 0.02, 21.78], [4.12, 2.03, 21.92], [6.12, 2.05, 23.76], [0.06, 4.31, 23.88], [4.14, 4.15, 6.52], [6.22, 6.22, 6.62], [4.14, 4.14, 8.56], [6.21, 4.14, 8.56], [4.14, 6.22, 8.56], [6.21, 6.22, 10.5], [4.14, 4.15, 10.63], [6.22, 6.22, 13.12], [4.14, 4.14, 13.25], [6.22, 6.22, 15.2], [4.14, 6.22, 15.2], [6.22, 4.14, 15.2], [8.29, 8.29, 17.14], [6.22, 6.22, 17.27], [4.15, 4.07, 19.77], [6.22, 6.22, 19.89], [4.18, 4.12, 21.83], [6.25, 4.12, 21.75], [4.11, 6.19, 21.75], [6.27, 6.2, 23.75], [8.09, 0.09, 23.93], [3.94, 7.16, 47.13], [3.11, 4.67, 47.02], [3.11, 4.68, 44.58], [3.93, 7.17, 44.67], [3.93, 7.17, 41.95], [3.11, 4.68, 41.95], [3.11, 4.68, 39.4], [3.93, 7.17, 39.4], [3.93, 7.17, 36.85], [3.11, 4.68, 36.85], [3.11, 4.68, 34.3], [3.93, 7.17, 34.3], [3.93, 7.17, 31.75], [3.11, 4.68, 31.75], [3.1, 4.76, 29.21], [3.96, 7.21, 29.16], [3.98, 7.46, 26.54], [2.98, 4.64, 26.8], [5.59, 3.85, 47.13], [4.77, 1.36, 47.02], [4.77, 1.36, 44.58], [5.59, 3.85, 44.67], [5.59, 3.85, 41.95], [4.76, 1.36, 41.95], [4.76, 1.36, 39.4], [5.59, 3.85, 39.4], [5.59, 3.85, 36.85], [4.76, 1.36, 36.85], [4.76, 1.36, 34.3], [5.59, 3.85, 34.3], [5.59, 3.85, 31.75], [4.76, 1.36, 31.75], [4.83, 1.35, 29.19], [5.54, 3.88, 29.12], [5.33, 3.93, 26.66], [4.73, 1.47, 26.76], [0.62, 5.51, 47.13], [8.08, 3.02, 47.02], [8.08, 3.02, 44.58], [0.62, 5.51, 44.67], [0.62, 5.51, 41.95], [8.08, 3.02, 41.95], [8.08, 3.02, 39.4], [0.62, 5.51, 39.4], [0.62, 5.51, 36.85], [8.08, 3.02, 36.85], [8.08, 3.02, 34.3], [0.62, 5.51, 34.3], [0.62, 5.51, 31.75], [8.08, 3.02, 31.75], [8.01, 2.99, 29.21], [0.58, 5.47, 29.12], [0.54, 5.24, 26.67], [8.19, 2.88, 26.81], [2.28, 2.19, 47.13], [1.45, 7.99, 47.02], [1.45, 7.99, 44.58], [2.28, 2.2, 44.67], [2.28, 2.19, 41.95], [1.45, 8.0, 41.95], [1.45, 8.0, 39.4], [2.28, 2.19, 39.4], [2.28, 2.19, 36.85], [1.45, 8.0, 36.85], [1.45, 8.0, 34.3], [2.28, 2.19, 34.3], [2.28, 2.19, 31.75], [1.45, 8.0, 31.75], [1.46, 7.94, 29.2], [2.28, 2.19, 29.25], [2.3, 2.22, 26.97], [1.57, 8.09, 26.77], [7.25, 0.53, 47.13], [6.43, 6.33, 47.02], [6.42, 6.34, 44.58], [7.25, 0.54, 44.67], [7.25, 0.54, 41.95], [6.42, 6.34, 41.95], [6.42, 6.34, 39.4], [7.25, 0.54, 39.4], [7.25, 0.54, 36.85], [6.42, 6.34, 36.85], [6.42, 6.34, 34.3], [7.25, 0.54, 34.3], [7.25, 0.54, 31.75], [6.42, 6.34, 31.75], [6.41, 6.36, 29.13], [7.29, 0.5, 29.15], [7.54, 0.46, 26.56], [6.41, 6.3, 26.64]], "largest_force_eV_per_A": 0.025}, "run_times": ["structure search with the learned potential PET-MAD and D3 (174 atoms): 241 s on 16 vCPUs (AMD EPYC).", "r²SCAN+rVV10 potentials and edges of a bulk crystal in our DFT code, 2 runs (2 to 7 atoms): 5 to 6 s each on 16 vCPUs (AMD EPYC, Intel Xeon).", "HSE06 band edges of a bulk crystal in our DFT code (7 atoms): 8 s on 16 vCPUs (Intel Xeon).", "HSE06 band edges of a bulk crystal in our DFT code (2 atoms): 11 s on 16 vCPUs (Intel Xeon).", "r²SCAN+rVV10 relaxation of a slab in our DFT code (174 atoms): 2,161 s on 16 vCPUs (Intel Xeon).", "r²SCAN+rVV10 single point of a slab in our DFT code, 3 runs (84 to 174 atoms): 39 to 869 s each on 16 vCPUs (AMD EPYC, Intel Xeon).", "r²SCAN+rVV10 relaxation of a slab in our DFT code, 2 runs (84 to 90 atoms): 43 to 95 s each on 16 vCPUs (AMD EPYC, Intel Xeon)."]}